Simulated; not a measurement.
{"formula": "Nb2V3Pt", "space_group": "P6_3/mmc", "property": "Bader charges", "method": {"name": "r²SCAN, with Bader's analysis of the density", "program": "our DFT code", "known_error": "In our tests on over 100 crystals, our DFT code's and VASP's mean charges of an element differed by 0.01 e in the median, and by about 0.3 e at most, in perchlorates, where our DFT code's match a calculation with all the electrons."}, "notes": ["A Bader charge is not an oxidation state: in a salt it's usually smaller, and in an alloy it also counts how the atoms share the space.", "Our own script averages the atoms' charges, and gives any maximum of the density on a bond between two like atoms of a non-metal or metalloid to those atoms.", "Electrons between the atoms, as in an electride, count as an atom's unless the density has a maximum there.", "The values leave out spin–orbit coupling."], "structure": {"cell": {"a": 5.008, "c": 8.448}, "sites": [["Nb", "4f", "1/3", "2/3", 0.0585], ["V", "6h", 0.826, 0.652, 0.25], ["Pt", "2a", 0, 0, 0]], "relaxed_in": "r²SCAN", "starting_structure": "a guess, made by putting other elements into another crystal's structure, and relaxing or resizing it with learned potentials"}, "values": {"mean_charges_e": {"Nb": 0.76, "V": 0.24, "Pt": -2.24}, "mean_basin_volumes_Å3": {"Nb": 15.9, "V": 12.5, "Pt": 22.3}}, "ground_state": {"method": "r²SCAN", "program": "our DFT code", "energy_above_hull_meV_per_atom": 10, "magnetic_order": "none"}, "run_times": {"this_property": ["Our DFT code, r²SCAN single point with Bader charges (12 atoms, 600 k-points): 38 s on 4 vCPUs (AMD EPYC)."]}}